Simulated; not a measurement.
{"material": "C2/m Sr₂Ru₃O₁₀(110) on Fm-3m Mg₂Si(110)", "family": "metals on semiconductors and insulators", "design": {"substrate": "Mg2Si", "film": "Sr2Ru3O10", "fit": 1}, "method": "Our DFT code. r²SCAN+rVV10 with PAW at 480 eV and a dipole correction, on two stoichiometric slabs that meet at one interface, in vacuum. A metal's slab is about 12 Å thick, and another's about 18 to 22 Å, or less in the densest crystals. The learned potential PET-MAD, with D3, thins the strained film, relaxes each slab's far face, and searches the placings of a few stored endings. It moves a magnetic metal, and some other magnets, only as a whole, and those thin as a usual metal does. For up to three pairs of endings, DFT then relaxes up to 6 Å on each side of the interface, with the rest of the film rigid, and the same atoms of each slab alone. The values are those of the pair with the highest work of separation less the cost of its two cuts, which is the potential's less what the bare slabs gain in DFT. Band edges are the unstrained bulk crystals' in HSE06, plus spin–orbit shifts from r²SCAN in VASP where an element is as heavy as Cu (in a magnet, only with Se, Br, Te or I). They are lined up by the atoms' potentials in each slab's middle, and followed to the interface along any field there. Where a metal's carriers enter r²SCAN's own bands, they are read just behind the relaxed atoms. The crystals were relaxed once beforehand in VASP's r²SCAN+rVV10, and PET-MAD ranked their faces.", "check_against_measurements": {"summary": "The barriers were compared with published measurements on 249 pairs, whatever face was measured and with a pair's two barriers related by its measured gap, and were 0.45 eV off for electrons and 0.53 for holes (root mean square), with the largest misses on wide gaps. Their differences between two substrates under one metal beat predicting none, though for electrons only narrowly without the gaps of over 5 eV, but those between two metals on one substrate didn't: they were 0.44 eV off against 0.38, though 70% of those measured at 0.2 eV or more had the right sign. The works were compared with those of 62 pairs, mostly from liquid drops on ceramics or glass and then raised by 28% (the median by which the solid metals' calculated surface energies exceed their liquids' measured surface tensions), and were 0.76 J/m² too high on average, most of all on nitrides, SiC and diamond, and their differences were worse than predicting none (1.04 against 0.54 J/m²). The dipole is unchecked. Where two metals' barriers were calculated to differ by 0.65 eV or more, the measured difference was typically a third of that, so a ranking of metals is the calculation's, and may not hold in real contacts. The 25 electron barriers that were calculated at 0.6 eV or less, with 1.5 eV or more for holes, were 0.5 eV too low on average. About a fifth of the library was added after this comparison: most of its magnets, ordered alloys and semimetals, every crystal of over 24 atoms, and those with Pr, Nd or a noble gas. Eleven electron barriers with those metals, seven of them Cr's, were then 0.77 eV off, or 0.43 without Cr on BN, which was 2.2 eV too low. Three more were stopped unfinished.", "properties": {"electron barrier": {"bar": "missed, with an error in a change of substrate of 0.63 eV, against a bar of 0.40 and 1.31 for predicting no change", "least_change_taken_as_resolved": "0.65 eV"}, "hole barrier": {"bar": "missed, with an error in a change of substrate of 0.80 eV, against a bar of 0.40 and 1.71 for predicting no change", "least_change_taken_as_resolved": "0.8 eV"}}, "failed": {"a barrier's change between two metals on one substrate": "an error of 0.44 eV, against a bar of 0.40 and 0.38 for predicting no change", "work of separation": "an error in a change of 1.04 J/m², against a bar of 0.45 and 0.54 for predicting no change"}}, "known_limit": "Against measurements of liquid metals on crystals with a gap, this method's works of separation did worse than predicting no change. They are those of ideal, clean faces, and can be many times the measured ones, above all on diamond, SiC and nitrides. Our DFT code often warns that a k-mesh, which is shifted off Γ, lacks the crystal's symmetry. For 107 bulk crystals with that warning, the HSE06 gaps were within 0.1 eV of VASP's. Its effect on the slabs is untested.", "no_result": "In the learned potential PET-MAD the two crystals' atoms mix at once, so the search found no abrupt interface.", "run_times": ["a step, with no result: 1,485 s on 16 vCPUs (AMD EPYC).", "r²SCAN+rVV10 potentials and edges of a bulk crystal in our DFT code (3 atoms): 5 s on 16 vCPUs (AMD EPYC).", "HSE06 band edges of a bulk crystal in our DFT code (3 atoms): 7 s on 16 vCPUs (AMD EPYC)."]}